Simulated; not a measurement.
{"material": "Fm-3m GeTe(111) on R-3m RbSmO₂(0001)", "family": "junctions of semiconductors and insulators", "design": {"substrate": "RbSmO2", "film": "GeTe Fm-3m", "fit": 1}, "method": "One abrupt interface between two stoichiometric slabs in vacuum, at 0 K, with the film strained to the substrate. Indices are on the axes of each space group's standard setting. Each crystal was relaxed beforehand in r²SCAN+rVV10 in VASP. The learned potential PET-MAD ranked its faces and endings, and with D3 chose the arrangement, and but for magnetic metals and some other magnets set the film's thinning and inner displacements and each slab's far face, which DFT holds as they are. r²SCAN+rVV10 in our DFT code (PAW, 480 eV, dipole correction) relaxed up to 6 Å on each side of the interface, and the same atoms of each slab alone, for up to three pairs of endings. The values are those of the pair with the highest work of separation less the cost of its two cuts, which is the potential's less what the bare slabs gain in DFT. Band edges are those of the unstrained bulk crystals in HSE06, plus any spin–orbit shift from r²SCAN in VASP, lined up by the atoms' potentials in each slab's middle, and followed to the interface along any field there.", "check_against_measurements": {"summary": "The valence offsets were compared with published measurements on 103 pairs, whatever face was measured, and the conduction offsets on 40, many of them derived from measured gaps. They were 0.91 and 0.93 eV off (root mean square). Half of the valence offsets were within 0.38 eV, but 19 missed by over 1 eV, and the worst by 3.9 eV. Sorted afterwards, those with a face that is said to be made neutral by a partly filled plane, or with a warning of a field, did no better than predicting no change, and those with a gap of over 6 eV were about 1.2 eV off. The work and the dipole are unchecked. About a fifth of the library was added after this comparison: most of its magnets, ordered alloys and semimetals, every crystal of over 24 atoms, and those with Pr, Nd or a noble gas.", "properties": {"valence offset": {"bar": "missed, with a mean error in a change of 0.92 eV, against a bar of 0.35 and 1.76 for predicting no change", "least_change_taken_as_resolved": "0.95 eV"}, "conduction offset": {"bar": "missed, with a mean error in a change of 0.70 eV, against a bar of 0.35 and 1.42 for predicting no change", "least_change_taken_as_resolved": "0.95 eV"}}}, "known_limit": "Where our DFT code holds a lanthanide's 4f shell in the core, it uses pslibrary's PAW files with an added f projector. That projector was set by agreement with VASP, so a repeat in VASP isn't wholly independent. Our DFT code often warns that a k-mesh, which is shifted off Γ, lacks the crystal's symmetry. For 107 bulk crystals with that warning, the HSE06 gaps were within 0.1 eV of VASP's. Its effect on the slabs is untested.", "warnings": ["Spin–orbit coupling may close or invert GeTe's gap, which these edges don't allow for, so they may be out by a few tenths of an eV.", "The 4f electrons of Sm are held in the core, as for a trivalent atom, by pslibrary's PAW files with an added f projector that was set by agreement with VASP.", "Nothing tests how far the two crystals would react in time, or whether this interface could be grown. Other faces, endings or oxygen contents can give very different values."], "caution": "Some of these results are doubtful; see the notes after them.", "substrate": {"formula": "RbSmO2", "space_group": "R-3m", "lattice_lengths_A": [3.572, 3.572, 19.51], "face": "(0001)", "cells_in_the_ending": 2, "outer_planes_before_relaxing": "Rb, O₂ at 2.1 Å", "on_the_relaxed_bare_face": "each element's outermost atom lies at a depth of 0.0 Å for Rb, 1.7 Å for O and 2.9 Å for Sm", "hse06_gap_eV": 4.88, "r2scan_rvv10_gap_without_spin_orbit_coupling_eV": 3.89, "spin_orbit_coupling_included": true, "bare_ionisation_energy_eV": 2.38, "bare_electron_affinity_eV": -2.51}, "film": {"formula": "GeTe", "space_group": "Fm-3m", "lattice_lengths_A": [5.945, 5.945, 5.945], "face": "(111)", "cells_in_the_ending": 2, "outer_planes_before_relaxing": "Ge, Te₂ at 1.7 Å", "on_the_relaxed_bare_face": "each element's outermost atom lies at a depth of 0.0 Å for Ge and 1.3 Å for Te", "note": "The lattice lengths are the unstrained crystal's, and the bare levels the strained film's.", "hse06_gap_eV": 0.28, "r2scan_rvv10_gap_without_spin_orbit_coupling_eV": 0.12, "spin_orbit_coupling_included": true, "bare_ionisation_energy_eV": 4.39, "bare_electron_affinity_eV": 4.1}, "fit": "6 cells of GeTe(111) on 8 of RbSmO₂(0001), with [1-21] along [1-210], in 88.4 Å² and 180 atoms; the film is strained by −1.9% and −1.9% in the plane and +1.8% along its normal", "values": {"valence_offset_eV": 0.45, "conduction_offset_eV": -4.16, "work_of_separation_J_per_m2": 0.27, "shortest_distance_across_A": 3.46, "interface_dipole_eV": 2.45, "alignment": "straddling (type I), with the lower conduction edge in GeTe and the higher valence edge in GeTe"}, "standard_errors": {}, "definitions": {"valence_offset_eV": "The film's valence edge less the substrate's.", "conduction_offset_eV": "The film's conduction edge less the substrate's.", "work_of_separation_J_per_m2": "The energy to part the interface into two relaxed slabs, with the film still strained.", "shortest_distance_across_A": "The shortest distance between an atom of the substrate and one of the film.", "interface_dipole_eV": "How far joining raises the film's levels against the substrate's, from where a common vacuum level puts them."}, "search": ["the learned potential PET-MAD, with D3's dispersion, relaxed 32 placings, and has a work of separation of 0.51 J/m² for this one", "RbSmO₂(0001) is made neutral by a partly filled outer plane, and ends, before relaxing and in 2 cells of its face, in Rb, O₂ at 2.1 Å", "GeTe(111) is made neutral by a partly filled outer plane, and ends, before relaxing and in 2 cells of its face, in Ge, Te₂ at 1.7 Å", "the potential has no spin, and was given Y in place of Sm"], "other_endings": [], "bonding": "shortest distance across 3.46 Å (Ge–Rb, the film's atom first); contacts within 1.17 times their covalent radii and 0.7 Å of both atoms' shortest: Ge–Rb 4.5 per nm² at 3.46–3.52 Å, Te–Rb 3.4 per nm² at 4.05–4.10 Å", "structure": {"cell_A": [[-7.144, 0.0, 0.0], [0.0, -12.374, 0.0], [0.0, 0.0, 60.48]], "symbols": "Rb O O Sm Sm O O Rb Rb O O Sm Sm O O Rb Rb O O Sm Sm O O Rb Rb O O Sm Sm O O Rb Rb O O Sm Sm O O Rb Rb O O Sm Sm O O Rb Rb O O Sm Sm O O Rb Rb O O Sm Sm O O Rb Rb O O Sm Sm O O Rb Rb O O Sm Sm O O Rb Rb O O Sm Sm O O Rb Rb O O Sm Sm O O Rb Ge Te Te Ge Ge Te Te Ge Ge Te Te Ge Ge Te Te Ge Ge Te Te Ge Ge Te Te Ge Ge Te Te Ge Ge Te Te Ge Ge Te Te Ge Ge Te Te Ge Ge Te Te Ge Ge Te Te Ge Ge Te Te Ge Ge Te Te Ge Ge Te Te Ge Ge Te Te Ge Ge Te Te Ge Ge Te Te Ge Ge Te Te Ge Ge Te Te Ge Ge Te Te Ge", "substrate_atoms": 96, "positions_from_the_learned_potential_A": [[-5.49, -9.36, 7.54], [-7.1, -10.29, 9.48], [-3.65, -10.35, 9.35], [-3.56, -8.24, 10.43], [-5.38, -11.35, 10.56], [-5.34, -9.27, 11.65], [-1.83, -9.3, 11.6], [-3.57, -10.31, 13.69], [0.0, -10.31, 13.69], [-5.36, -11.34, 15.76], [-3.57, -8.25, 15.76], [-1.79, -9.28, 16.94], [-5.36, -9.28, 16.94], [-3.57, -10.31, 18.12], [-0.0, -10.31, 18.12], [-3.57, -8.25, 20.19], [-5.36, -11.34, 20.19], [-5.38, -9.29, 22.14], [-7.11, -12.37, 22.21], [-0.01, -10.32, 23.41], [-3.56, -10.31, 23.27], [-3.61, -8.27, 24.32], [-5.28, -11.31, 24.43], [-5.21, -9.19, 26.29], [-0.13, -6.27, 7.54], [-1.74, -7.19, 9.48], [-5.43, -7.26, 9.35], [-5.35, -5.15, 10.43], [-0.02, -8.26, 10.56], [-7.12, -6.17, 11.65], [-3.61, -6.21, 11.6], [-5.36, -7.22, 13.69], [-1.79, -7.22, 13.69], [-7.14, -8.25, 15.76], [-5.36, -5.16, 15.76], [-3.57, -6.19, 16.94], [0.0, -6.19, 16.94], [-5.36, -7.22, 18.12], [-1.79, -7.22, 18.12], [-5.36, -5.16, 20.19], [0.0, -8.25, 20.19], [-0.02, -6.19, 22.15], [-1.75, -9.26, 22.18], [-1.81, -7.23, 23.4], [-5.36, -7.2, 23.3], [-5.42, -5.19, 24.38], [-7.09, -8.21, 24.43], [-0.04, -6.19, 26.38], [-3.7, -0.08, 7.54], [-5.32, -1.01, 9.48], [-1.86, -1.07, 9.35], [-1.78, -11.34, 10.43], [-3.59, -2.07, 10.56], [-3.55, -12.36, 11.65], [-0.04, -0.02, 11.6], [-1.79, -1.03, 13.69], [-5.36, -1.03, 13.69], [-3.57, -2.06, 15.76], [-1.79, -11.34, 15.76], [0.0, -12.37, 16.94], [-3.57, -12.37, 16.94], [-1.79, -1.03, 18.12], [-5.36, -1.03, 18.12], [-1.79, -11.34, 20.19], [-3.57, -2.06, 20.19], [-3.59, -0.02, 22.15], [-5.33, -3.07, 22.23], [-5.37, -1.04, 23.44], [-1.77, -1.04, 23.3], [-1.82, -11.36, 24.33], [-3.5, -2.03, 24.47], [-3.33, -12.28, 26.36], [-1.92, -3.17, 7.54], [-3.53, -4.1, 9.48], [-0.08, -4.17, 9.35], [-7.13, -2.06, 10.43], [-1.81, -5.17, 10.56], [-1.76, -3.08, 11.65], [-5.4, -3.12, 11.6], [0.0, -4.12, 13.69], [-3.57, -4.12, 13.69], [-1.79, -5.16, 15.76], [-7.14, -2.06, 15.76], [-5.36, -3.09, 16.94], [-1.79, -3.09, 16.94], [-0.0, -4.12, 18.12], [-3.57, -4.12, 18.12], [0.0, -2.06, 20.19], [-1.79, -5.16, 20.19], [-1.81, -3.1, 22.17], [-3.55, -6.16, 22.2], [-3.6, -4.14, 23.44], [-7.14, -4.12, 23.32], [-0.05, -2.09, 24.38], [-1.74, -5.12, 24.46], [-1.68, -3.04, 26.44], [-2.8, -2.93, 52.94], [-4.03, -0.86, 51.54], [-0.45, -2.92, 51.52], [-1.55, -0.87, 49.96], [-5.11, -2.93, 49.47], [-2.81, -2.93, 47.89], [-6.38, -0.87, 47.99], [-0.4, -2.93, 46.18], [-3.97, -4.99, 46.18], [-1.59, -0.87, 44.44], [-5.16, -2.93, 44.44], [-6.35, -0.87, 42.69], [-2.78, -2.93, 42.69], [-0.4, -2.93, 40.94], [-3.97, -4.99, 40.94], [-5.16, -2.93, 39.2], [-1.59, -0.87, 39.2], [-6.35, -0.87, 37.45], [-2.78, -2.93, 37.45], [-3.97, -0.87, 35.7], [-0.4, -2.93, 35.7], [-5.11, -2.93, 33.94], [-1.54, -0.87, 33.85], [-2.84, -2.94, 32.4], [-6.41, -0.87, 31.97], [-3.88, -0.88, 30.26], [-0.31, -2.92, 30.27], [-5.13, -2.94, 28.86], [-2.8, -7.05, 52.94], [-4.03, -4.99, 51.54], [-0.45, -7.05, 51.52], [-1.55, -4.99, 49.96], [-5.11, -7.06, 49.47], [-2.81, -7.05, 47.89], [-6.38, -4.99, 47.99], [-0.4, -7.06, 46.18], [-3.97, -9.12, 46.18], [-1.59, -4.99, 44.44], [-5.16, -7.06, 44.44], [-6.35, -4.99, 42.69], [-2.78, -7.06, 42.69], [-0.4, -7.06, 40.94], [-3.97, -9.12, 40.94], [-5.16, -7.06, 39.2], [-1.59, -4.99, 39.2], [-6.35, -4.99, 37.45], [-2.78, -7.06, 37.45], [-3.97, -4.99, 35.7], [-0.4, -7.06, 35.7], [-5.12, -7.05, 33.93], [-1.53, -4.99, 33.83], [-2.83, -7.05, 32.39], [-6.39, -4.98, 31.94], [-3.84, -4.95, 30.27], [-0.3, -7.05, 30.32], [-5.05, -7.04, 29.03], [-2.8, -11.18, 52.94], [-4.03, -9.11, 51.54], [-0.45, -11.17, 51.52], [-1.55, -9.11, 49.96], [-5.11, -11.18, 49.47], [-2.81, -11.18, 47.89], [-6.38, -9.12, 47.99], [-0.4, -11.18, 46.18], [-3.97, -0.87, 46.18], [-1.59, -9.12, 44.44], [-5.16, -11.18, 44.44], [-6.35, -9.12, 42.69], [-2.78, -11.18, 42.69], [-0.4, -11.18, 40.94], [-3.97, -0.87, 40.94], [-5.16, -11.18, 39.2], [-1.59, -9.12, 39.2], [-6.35, -9.12, 37.45], [-2.78, -11.18, 37.45], [-3.97, -9.12, 35.7], [-0.4, -11.18, 35.7], [-5.13, -11.18, 33.94], [-1.56, -9.11, 33.84], [-2.84, -11.19, 32.42], [-6.39, -9.11, 31.98], [-3.88, -9.13, 30.34], [-0.38, -11.18, 30.41], [-5.22, -11.19, 29.08]], "relaxed_positions_A": [[-5.49, -9.36, 7.54], [-7.1, -10.29, 9.48], [-3.65, -10.35, 9.35], [-3.56, -8.24, 10.43], [-5.38, -11.35, 10.56], [-5.34, -9.27, 11.65], [-1.83, -9.3, 11.6], [-3.57, -10.31, 13.69], [0.0, -10.31, 13.69], [-5.36, -11.34, 15.76], [-3.57, -8.25, 15.76], [-1.79, -9.28, 16.94], [-5.36, -9.28, 16.94], [-3.57, -10.31, 18.12], [0.0, -10.31, 18.12], [-3.57, -8.25, 20.19], [-5.36, -11.34, 20.19], [-5.39, -9.3, 22.19], [-7.09, -12.36, 22.28], [-0.01, -10.32, 23.51], [-3.56, -10.31, 23.32], [-3.63, -8.28, 24.47], [-5.26, -11.29, 24.62], [-5.22, -9.18, 26.38], [-0.13, -6.27, 7.54], [-1.74, -7.19, 9.48], [-5.43, -7.26, 9.35], [-5.35, -5.15, 10.43], [-0.02, -8.26, 10.56], [-7.12, -6.17, 11.65], [-3.61, -6.21, 11.6], [-5.36, -7.22, 13.69], [-1.79, -7.22, 13.69], [-7.14, -8.25, 15.76], [-5.36, -5.16, 15.76], [-3.57, -6.19, 16.94], [0.0, -6.19, 16.94], [-5.36, -7.22, 18.12], [-1.79, -7.22, 18.12], [-5.36, -5.16, 20.19], [0.0, -8.25, 20.19], [-0.04, -6.2, 22.2], [-1.74, -9.25, 22.26], [-1.81, -7.22, 23.5], [-5.36, -7.2, 23.34], [-5.44, -5.2, 24.51], [-7.08, -8.2, 24.6], [-0.0, -6.15, 26.44], [-3.7, -0.08, 7.54], [-5.32, -1.01, 9.48], [-1.86, -1.07, 9.35], [-1.78, -11.34, 10.43], [-3.59, -2.07, 10.56], [-3.55, -12.36, 11.65], [-0.04, -0.02, 11.6], [-1.79, -1.03, 13.69], [-5.36, -1.03, 13.69], [-3.57, -2.06, 15.76], [-1.79, -11.34, 15.76], [0.0, -12.37, 16.94], [-3.57, -12.37, 16.94], [-1.79, -1.03, 18.12], [-5.36, -1.03, 18.12], [-1.79, -11.34, 20.19], [-3.57, -2.06, 20.19], [-3.61, -0.03, 22.21], [-5.32, -3.06, 22.3], [-5.37, -1.04, 23.55], [-1.78, -1.03, 23.35], [-1.84, -11.37, 24.47], [-3.48, -2.01, 24.64], [-3.32, -12.27, 26.44], [-1.92, -3.17, 7.54], [-3.53, -4.1, 9.48], [-0.08, -4.17, 9.35], [-7.13, -2.06, 10.43], [-1.81, -5.17, 10.56], [-1.76, -3.08, 11.65], [-5.4, -3.12, 11.6], [0.0, -4.12, 13.69], [-3.57, -4.12, 13.69], [-1.79, -5.16, 15.76], [-7.14, -2.06, 15.76], [-5.36, -3.09, 16.94], [-1.79, -3.09, 16.94], [0.0, -4.12, 18.12], [-3.57, -4.12, 18.12], [0.0, -2.06, 20.19], [-1.79, -5.16, 20.19], [-1.82, -3.11, 22.22], [-3.54, -6.15, 22.27], [-3.6, -4.13, 23.54], [-7.14, -4.12, 23.36], [-0.07, -2.1, 24.52], [-1.72, -5.11, 24.62], [-1.68, -3.03, 26.49], [-2.79, -2.93, 52.91], [-4.01, -0.87, 51.51], [-0.43, -2.93, 51.5], [-1.54, -0.87, 49.93], [-5.09, -2.94, 49.44], [-2.8, -2.94, 47.87], [-6.36, -0.87, 47.96], [-0.38, -2.94, 46.16], [-3.95, -5.0, 46.16], [-1.57, -0.88, 44.41], [-5.14, -2.94, 44.41], [-6.33, -0.88, 42.66], [-2.76, -2.94, 42.66], [-0.38, -2.94, 40.92], [-3.95, -5.0, 40.92], [-5.14, -2.94, 39.17], [-1.57, -0.88, 39.17], [-6.33, -0.88, 37.42], [-2.76, -2.94, 37.42], [-3.95, -0.88, 35.68], [-0.38, -2.94, 35.68], [-5.12, -2.94, 33.95], [-1.52, -0.88, 33.9], [-2.8, -2.94, 32.43], [-6.4, -0.89, 31.97], [-3.86, -0.9, 30.38], [-0.36, -2.94, 30.34], [-5.14, -2.94, 28.98], [-2.79, -7.06, 52.91], [-4.01, -5.0, 51.51], [-0.43, -7.06, 51.5], [-1.54, -5.0, 49.93], [-5.09, -7.07, 49.44], [-2.8, -7.06, 47.87], [-6.36, -5.0, 47.96], [-0.38, -7.06, 46.16], [-3.95, -9.12, 46.16], [-1.57, -5.0, 44.41], [-5.14, -7.06, 44.41], [-6.33, -5.0, 42.66], [-2.76, -7.06, 42.66], [-0.38, -7.06, 40.92], [-3.95, -9.12, 40.92], [-5.14, -7.06, 39.17], [-1.57, -5.0, 39.17], [-6.33, -5.0, 37.42], [-2.76, -7.06, 37.42], [-3.95, -5.0, 35.68], [-0.38, -7.06, 35.68], [-5.12, -7.06, 33.94], [-1.51, -5.0, 33.88], [-2.78, -7.06, 32.42], [-6.38, -4.99, 31.95], [-3.82, -4.96, 30.39], [-0.35, -7.06, 30.38], [-5.07, -7.03, 29.14], [-2.79, -11.18, 52.91], [-4.01, -9.12, 51.51], [-0.43, -11.18, 51.5], [-1.54, -9.12, 49.93], [-5.09, -11.19, 49.44], [-2.8, -11.19, 47.87], [-6.36, -9.12, 47.96], [-0.38, -11.19, 46.16], [-3.95, -0.88, 46.16], [-1.57, -9.12, 44.41], [-5.14, -11.19, 44.41], [-6.33, -9.12, 42.66], [-2.76, -11.19, 42.66], [-0.38, -11.19, 40.92], [-3.95, -0.88, 40.92], [-5.14, -11.19, 39.17], [-1.57, -9.12, 39.17], [-6.33, -9.12, 37.42], [-2.76, -11.19, 37.42], [-3.95, -9.12, 35.68], [-0.38, -11.19, 35.68], [-5.13, -11.19, 33.95], [-1.53, -9.12, 33.89], [-2.79, -11.19, 32.44], [-6.39, -9.12, 31.98], [-3.85, -9.14, 30.41], [-0.42, -11.19, 30.42], [-5.22, -11.22, 29.17]], "largest_force_eV_per_A": 0.022}, "notes_on_the_results": {"warnings": ["Alone, the slab of RbSmO₂ has states deep in its gap, as a face that isn't fully reconstructed does. Its bare levels, the dipole and the work may therefore be far from a real surface's, and so may the line-up where the crystals hardly bond.", "GeTe's bare levels, and so the dipole, are those of its partly filled plane, and may be far from a real surface's. So may the line-up, where the crystals hardly bond."]}, "run_times": ["structure search with the learned potential PET-MAD and D3 (180 atoms): 376 s on 16 vCPUs (AMD EPYC).", "r²SCAN+rVV10 potentials and edges of a bulk crystal in our DFT code, 2 runs (2 to 4 atoms): 3 to 6 s each on 16 vCPUs (AMD EPYC, Intel Xeon).", "HSE06 band edges of a bulk crystal in our DFT code (4 atoms): 40 s on 16 vCPUs (AMD EPYC).", "HSE06 band edges of a bulk crystal in our DFT code (2 atoms): 5 s on 16 vCPUs (AMD EPYC).", "r²SCAN+rVV10 relaxation of a slab in our DFT code, 3 runs (84 to 180 atoms): 123 to 2,688 s each on 16 vCPUs (AMD EPYC, Intel Xeon).", "r²SCAN+rVV10 single point of a slab in our DFT code, 3 runs (84 to 180 atoms): 65 to 1,808 s each on 16 vCPUs (AMD EPYC, Intel Xeon)."]}